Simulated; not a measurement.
{"series": "Wet etching by water, helped by NH₃, with 3 further water molecules: Si–H, with OH or F on the centre", "what_changes": "the number of F groups on the centre", "about": "These values are gathered from the members' own records, and the series may have further members that aren't given here. A pair of members is compared in the methods that have both. The methods disagree on it if two put it in opposite orders, each by more than any stated margin, and it's otherwise too close to tell if one is within that margin. Signs are counted likewise. A percentage is null where the mean size is within the margin. Agreement between methods doesn't show that they're right.", "quantities": [{"quantity": "the free-energy barrier at 25 °C, in kJ/mol, as the largest rise from the separate reactants, their complex or an intermediate", "methods_and_checks": ["Each cluster is a free molecule, whose name gives the bond that breaks after a dash, or as atoms 1 and 2 of its SMILES, and one step's rate isn't a film's etch rate. The functionals' values are def2-TZVPD single points by PySCF 2.15.1, in SMD water unless another continuum is named, on B3LYP-D4's structures, which a learned potential proposed, and with B3LYP-D4's vibrations. Any CCSD(T) is Psi4 1.11's DLPNO, with MP2's correction to the basis limit and ωB97M-V's solvation. The separate reactants are the cluster alone, and the etchant with its waters, each at 1 mol/L but for water, which is pure. Every method's barrier is along the path whose top is the lowest found by ωB97M-V, though it may start from a minimum beside that path, and every method's highest free energy is on that same path, which needn't be the lowest by the other methods. These calculations missed their check against measurements. ωB97M-V's barriers are 13 kJ/mol (17%) off on average for molecules in water, and order 49 of 53 clearly different pairs rightly, but its differences are about as far off as the measured ones are large. Against films' etch rates it's 27 kJ/mol (30%) off for Si, Ge and their compounds, and 44 (54%) too low for metals' oxides. It orders only 24 of 35 clear pairs of films rightly, and wrongly makes nitride faster than silica in dilute HF, and Ge slower than Si in H₂O₂.", "Water's own path also runs in such a bath, so a barrier above water's doesn't mean that this etchant slows the step."], "members": [{"member": "Si(OH)₃–H", "note": "Associative.", "ωB97M-V": 76.8, "PBE0-D3(BJ)": 69.7, "r²SCAN-D4": 63.0, "LC-ωPBE-D3(BJ)": 78.3, "CCSD(T)": 90.7, "ωB97M-V in C-PCM": 81.7}, {"member": "SiF₃–H", "note": "Associative.", "ωB97M-V": 92.2, "PBE0-D3(BJ)": 86.0, "r²SCAN-D4": 70.5, "LC-ωPBE-D3(BJ)": 87.2, "CCSD(T)": 103.5, "ωB97M-V in C-PCM": 94.3}], "agreement": {"margin": 4.0, "all methods": {"on_each_member's_sign": {"agree": 2, "disagree": 0}, "on_each_pair's_order": {"agree": 1, "disagree": 0}}, "PBE0-D3(BJ) against ωB97M-V": {"on_each_member's_sign": {"agree": 2, "disagree": 0}, "on_each_pair's_order": {"agree": 1, "disagree": 0}, "mean_difference": -6.65, "mean_absolute_difference_as_percent_of_the_mean_size": 7.9, "mean_absolute_difference_in_changes_between_members_as_percent_of_their_mean_size": 5.8}, "r²SCAN-D4 against ωB97M-V": {"on_each_member's_sign": {"agree": 2, "disagree": 0}, "on_each_pair's_order": {"agree": 1, "disagree": 0}, "mean_difference": -17.8, "mean_absolute_difference_as_percent_of_the_mean_size": 21.0, "mean_absolute_difference_in_changes_between_members_as_percent_of_their_mean_size": 51.3}, "LC-ωPBE-D3(BJ) against ωB97M-V": {"on_each_member's_sign": {"agree": 2, "disagree": 0}, "on_each_pair's_order": {"agree": 1, "disagree": 0}, "mean_difference": -1.75, "mean_absolute_difference_as_percent_of_the_mean_size": 3.8, "mean_absolute_difference_in_changes_between_members_as_percent_of_their_mean_size": 42.2}, "CCSD(T) against ωB97M-V": {"on_each_member's_sign": {"agree": 2, "disagree": 0}, "on_each_pair's_order": {"agree": 1, "disagree": 0}, "mean_difference": 12.6, "mean_absolute_difference_as_percent_of_the_mean_size": 14.9, "mean_absolute_difference_in_changes_between_members_as_percent_of_their_mean_size": 16.9}, "ωB97M-V in C-PCM against ωB97M-V": {"on_each_member's_sign": {"agree": 2, "disagree": 0}, "on_each_pair's_order": {"agree": 1, "disagree": 0}, "mean_difference": 3.5, "mean_absolute_difference_as_percent_of_the_mean_size": 4.1, "mean_absolute_difference_in_changes_between_members_as_percent_of_their_mean_size": 18.2}}}, {"quantity": "the path's highest free energy above the separate reactants at 25 °C, in kJ/mol", "methods_and_checks": ["Each cluster is a free molecule, whose name gives the bond that breaks after a dash, or as atoms 1 and 2 of its SMILES, and one step's rate isn't a film's etch rate. The functionals' values are def2-TZVPD single points by PySCF 2.15.1, in SMD water unless another continuum is named, on B3LYP-D4's structures, which a learned potential proposed, and with B3LYP-D4's vibrations. Any CCSD(T) is Psi4 1.11's DLPNO, with MP2's correction to the basis limit and ωB97M-V's solvation. The separate reactants are the cluster alone, and the etchant with its waters, each at 1 mol/L but for water, which is pure. Every method's barrier is along the path whose top is the lowest found by ωB97M-V, though it may start from a minimum beside that path, and every method's highest free energy is on that same path, which needn't be the lowest by the other methods. These calculations missed their check against measurements. ωB97M-V's barriers are 13 kJ/mol (17%) off on average for molecules in water, and order 49 of 53 clearly different pairs rightly, but its differences are about as far off as the measured ones are large. Against films' etch rates it's 27 kJ/mol (30%) off for Si, Ge and their compounds, and 44 (54%) too low for metals' oxides. It orders only 24 of 35 clear pairs of films rightly, and wrongly makes nitride faster than silica in dilute HF, and Ge slower than Si in H₂O₂.", "Water's own path also runs in such a bath, so a barrier above water's doesn't mean that this etchant slows the step."], "members": [{"member": "Si(OH)₃–H", "ωB97M-V": 76.8, "PBE0-D3(BJ)": 69.7, "r²SCAN-D4": 63.0, "LC-ωPBE-D3(BJ)": 78.3, "CCSD(T)": 90.7, "ωB97M-V in C-PCM": 81.7}, {"member": "SiF₃–H", "ωB97M-V": 49.7, "PBE0-D3(BJ)": 45.4, "r²SCAN-D4": 31.2, "LC-ωPBE-D3(BJ)": 42.5, "CCSD(T)": 71.8, "ωB97M-V in C-PCM": 59.5}], "agreement": {"margin": 4.0, "all methods": {"on_each_member's_sign": {"agree": 2, "disagree": 0}, "on_each_pair's_order": {"agree": 1, "disagree": 0}}, "PBE0-D3(BJ) against ωB97M-V": {"on_each_member's_sign": {"agree": 2, "disagree": 0}, "on_each_pair's_order": {"agree": 1, "disagree": 0}, "mean_difference": -5.7, "mean_absolute_difference_as_percent_of_the_mean_size": 9.0, "mean_absolute_difference_in_changes_between_members_as_percent_of_their_mean_size": 10.3}, "r²SCAN-D4 against ωB97M-V": {"on_each_member's_sign": {"agree": 2, "disagree": 0}, "on_each_pair's_order": {"agree": 1, "disagree": 0}, "mean_difference": -16.1, "mean_absolute_difference_as_percent_of_the_mean_size": 25.5, "mean_absolute_difference_in_changes_between_members_as_percent_of_their_mean_size": 17.3}, "LC-ωPBE-D3(BJ) against ωB97M-V": {"on_each_member's_sign": {"agree": 2, "disagree": 0}, "on_each_pair's_order": {"agree": 1, "disagree": 0}, "mean_difference": -2.85, "mean_absolute_difference_as_percent_of_the_mean_size": 6.9, "mean_absolute_difference_in_changes_between_members_as_percent_of_their_mean_size": 32.1}, "CCSD(T) against ωB97M-V": {"on_each_member's_sign": {"agree": 2, "disagree": 0}, "on_each_pair's_order": {"agree": 1, "disagree": 0}, "mean_difference": 18.0, "mean_absolute_difference_as_percent_of_the_mean_size": 28.5, "mean_absolute_difference_in_changes_between_members_as_percent_of_their_mean_size": 30.3}, "ωB97M-V in C-PCM against ωB97M-V": {"on_each_member's_sign": {"agree": 2, "disagree": 0}, "on_each_pair's_order": {"agree": 1, "disagree": 0}, "mean_difference": 7.35, "mean_absolute_difference_as_percent_of_the_mean_size": 11.6, "mean_absolute_difference_in_changes_between_members_as_percent_of_their_mean_size": 18.1}}}]}